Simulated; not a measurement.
{"material": "Fm-3m CoSi₂(111) on Fm-3m KI(100)", "family": "metals on semiconductors and insulators", "design": {"substrate": "KI", "film": "CoSi2", "fit": 1}, "method": "One abrupt interface between two stoichiometric slabs in vacuum, at 0 K, with the film strained to the substrate. Indices are on the axes of each space group's standard setting. Each crystal was relaxed beforehand in r²SCAN+rVV10 in VASP. The learned potential PET-MAD ranked its faces and endings, and with D3 chose the arrangement, and but for magnetic metals and some other magnets set the film's thinning and inner displacements and each slab's far face, which DFT holds as they are. r²SCAN+rVV10 in our DFT code (PAW, 480 eV, dipole correction) relaxed up to 6 Å on each side of the interface, and the same atoms of each slab alone, for up to three pairs of endings. The values are those of the pair with the highest work of separation less the cost of its two cuts, which is the potential's less what the bare slabs gain in DFT. Band edges are those of the unstrained bulk crystals in HSE06, plus any spin–orbit shift from r²SCAN in VASP, lined up by the atoms' potentials in each slab's middle, and followed to the interface along any field there.", "check_against_measurements": {"summary": "The barriers were compared with published measurements on 249 pairs, whatever face was measured and with a pair's two barriers related by its measured gap, and were 0.45 eV off for electrons and 0.53 for holes (root mean square), with the largest misses on wide gaps. Their differences between two substrates under one metal beat predicting none, though for electrons only narrowly without the gaps of over 5 eV, but those between two metals on one substrate didn't: they were 0.44 eV off against 0.38, though 70% of those measured at 0.2 eV or more had the right sign. The works were compared with those of 62 pairs, mostly from liquid drops on ceramics or glass and then raised by 28% (the median by which the solid metals' calculated surface energies exceed their liquids' measured surface tensions), and were 0.76 J/m² too high on average, most of all on nitrides, SiC and diamond, and their differences were worse than predicting none (1.04 against 0.54 J/m²). The dipole is unchecked. Where two metals' barriers were calculated to differ by 0.65 eV or more, the measured difference was typically a third of that, so a ranking of metals is the calculation's, and may not hold in real contacts. The 25 electron barriers that were calculated at 0.6 eV or less, with 1.5 eV or more for holes, were 0.5 eV too low on average. About a fifth of the library was added after this comparison: most of its magnets, ordered alloys and semimetals, every crystal of over 24 atoms, and those with Pr, Nd or a noble gas. Eleven electron barriers with those metals, seven of them Cr's, were then 0.77 eV off, or 0.43 without Cr on BN, which was 2.2 eV too low. Three more were stopped unfinished.", "properties": {"electron barrier": {"bar": "missed, with an error in a change of substrate of 0.63 eV, against a bar of 0.40 and 1.31 for predicting no change", "least_change_taken_as_resolved": "0.65 eV"}, "hole barrier": {"bar": "missed, with an error in a change of substrate of 0.80 eV, against a bar of 0.40 and 1.71 for predicting no change", "least_change_taken_as_resolved": "0.8 eV"}}, "failed": {"a barrier's change between two metals on one substrate": "an error of 0.44 eV, against a bar of 0.40 and 0.38 for predicting no change", "work of separation": "an error in a change of 1.04 J/m², against a bar of 0.45 and 0.54 for predicting no change"}}, "known_limit": "Against measurements of liquid metals on crystals with a gap, this method's works of separation did worse than predicting no change. They are those of ideal, clean faces, and can be many times the measured ones, above all on diamond, SiC and nitrides. Our DFT code often warns that a k-mesh, which is shifted off Γ, lacks the crystal's symmetry. For 107 bulk crystals with that warning, the HSE06 gaps were within 0.1 eV of VASP's. Its effect on the slabs is untested.", "warnings": ["Nothing tests how far the two crystals would react in time, or whether this interface could be grown. Other faces, endings or oxygen contents can give very different values."], "substrate": {"formula": "KI", "space_group": "Fm-3m", "lattice_lengths_A": [7.013, 7.013, 7.013], "face": "(100)", "cells_in_the_ending": 1, "outer_planes_before_relaxing": "KI, KI at 3.5 Å", "on_the_relaxed_bare_face": "each element's outermost atom lies at a depth of 0.0 Å for I and 0.1 Å for K", "hse06_gap_eV": 4.71, "r2scan_rvv10_gap_without_spin_orbit_coupling_eV": 4.57, "spin_orbit_coupling_included": true, "bare_ionisation_energy_eV": 5.89, "bare_electron_affinity_eV": 1.17}, "film": {"formula": "CoSi2", "space_group": "Fm-3m", "lattice_lengths_A": [5.308, 5.308, 5.308], "face": "(111)", "cells_in_the_ending": 1, "outer_planes_before_relaxing": "Si, Co at 0.8 Å, Si at 1.5 Å", "on_the_relaxed_bare_face": "each element's outermost atom lies at a depth of 0.0 Å for Si and 0.6 Å for Co", "note": "The lattice lengths are the unstrained crystal's, and the bare levels the strained film's.", "bare_work_function_eV": 5.22}, "fit": "12 cells of CoSi₂(111) on 6 of KI(100), with [10-1] along [01-3], in 147.5 Å² and 216 atoms; the film is strained by +3.9% and −3.0% in the plane and +0.2% along its normal", "values": {"electron_barrier_eV": 3.09, "hole_barrier_eV": 1.62, "work_of_separation_J_per_m2": 0.31, "shortest_distance_across_A": 3.2, "interface_dipole_eV": 0.96}, "standard_errors": {}, "definitions": {"electron_barrier_eV": "The substrate's conduction edge less the Fermi level.", "hole_barrier_eV": "The Fermi level less the substrate's valence edge.", "work_of_separation_J_per_m2": "The energy to part the interface into two relaxed slabs, with the film still strained.", "shortest_distance_across_A": "The shortest distance between an atom of the substrate and one of the film.", "interface_dipole_eV": "How far joining raises the film's levels against the substrate's, from where a common vacuum level puts them."}, "search": ["the learned potential PET-MAD, with D3's dispersion, relaxed 32 placings, and has a work of separation of 0.40 J/m² for this one", "KI ends, before relaxing and in one cell of its face, in KI, KI at 3.5 Å", "CoSi₂ ends, before relaxing and in one cell of its face, in Si, Co at 0.8 Å, Si at 1.5 Å"], "other_endings": [], "bonding": "shortest distance across 3.20 Å (Si–I, the film's atom first); contacts within 1.17 times their covalent radii and 0.7 Å of both atoms' shortest: Si–K 4.1 per nm² at 3.42–3.65 Å", "structure": {"cell_A": [[4.959, 9.918, 0.0], [-9.918, 9.918, 0.0], [0.0, 0.0, 44.8]], "symbols": "K I K I K I K I K I K I K I K I K I K I K I K I K I K I K I K I K I K I K I K I K I K I K I K I K I K I K I K I K I K I K I K I K I K I K I K I Si Co Si Si Co Si Si Co Si Si Co Si Si Co Si Si Co Si Si Co Si Si Co Si Si Co Si Si Co Si Si Co Si Si Co Si Si Co Si Si Co Si Si Co Si Si Co Si Si Co Si Si Co Si Si Co Si Si Co Si Si Co Si Si Co Si Si Co Si Si Co Si Si Co Si Si Co Si Si Co Si Si Co Si Si Co Si Si Co Si Si Co Si Si Co Si Si Co Si Si Co Si Si Co Si Si Co Si Si Co Si Si Co Si Si Co Si Si Co Si Si Co Si Si Co Si Si Co Si Si Co Si Si Co Si Si Co Si Si Co Si Si Co Si", "substrate_atoms": 72, "positions_from_the_learned_potential_A": [[-2.48, 7.44, 6.8], [-4.96, 4.96, 6.77], [-4.95, 4.97, 10.27], [-2.48, 7.44, 10.29], [-2.48, 7.44, 13.79], [-4.96, 4.96, 13.79], [-4.96, 4.96, 17.29], [-2.48, 7.44, 17.29], [-2.5, 7.45, 20.8], [-0.0, 14.86, 20.81], [-0.05, 14.84, 24.47], [-2.52, 7.47, 24.22], [-2.48, 12.4, 6.8], [-4.96, 9.92, 6.77], [-4.95, 9.93, 10.27], [-2.48, 12.4, 10.29], [-2.48, 12.4, 13.79], [-4.96, 9.92, 13.79], [-4.96, 9.92, 17.29], [-2.48, 12.4, 17.29], [-2.5, 12.39, 20.77], [-4.98, 9.92, 20.8], [-5.02, 9.94, 24.46], [-2.53, 12.36, 24.16], [-7.44, 7.44, 6.8], [-4.96, 14.88, 6.77], [-4.95, 14.89, 10.27], [-2.48, 17.36, 10.29], [-7.44, 7.44, 13.79], [-4.96, 14.88, 13.79], [-4.96, 14.88, 17.29], [-7.44, 7.44, 17.29], [-2.48, 17.35, 20.76], [-4.98, 14.88, 20.78], [-4.9, 14.9, 24.33], [-7.45, 7.45, 24.13], [-7.44, 12.4, 6.8], [-9.92, 9.92, 6.77], [-9.91, 9.93, 10.27], [-7.44, 12.4, 10.29], [-7.44, 12.4, 13.79], [0.0, 0.0, 13.79], [-9.92, 9.92, 17.29], [-7.44, 12.4, 17.29], [-7.46, 12.38, 20.79], [4.95, 9.91, 20.8], [-9.9, 9.92, 24.48], [-7.47, 12.44, 24.2], [2.48, 7.44, 6.8], [0.0, 4.96, 6.77], [0.01, 4.97, 10.27], [2.48, 7.44, 10.29], [2.48, 7.44, 13.79], [0.0, 4.96, 13.79], [0.0, 4.96, 17.29], [2.48, 7.44, 17.29], [2.47, 7.45, 20.8], [-0.01, 4.97, 20.78], [-0.09, 4.96, 24.3], [2.44, 7.44, 24.23], [-2.48, 2.48, 6.8], [0.0, 9.92, 6.77], [0.01, 9.93, 10.27], [2.48, 12.4, 10.29], [2.48, 12.4, 13.79], [0.0, 9.92, 13.79], [0.0, 9.92, 17.29], [2.48, 12.4, 17.29], [2.48, 12.38, 20.78], [-0.02, 9.91, 20.78], [-0.02, 9.9, 24.36], [2.49, 12.35, 24.18], [2.14, 10.57, 38.03], [4.04, 9.45, 37.41], [2.22, 8.34, 36.63], [4.05, 9.46, 35.12], [2.23, 8.34, 34.34], [2.04, 10.53, 33.57], [2.2, 8.33, 32.05], [2.01, 10.51, 31.27], [3.91, 9.4, 30.48], [2.02, 10.5, 28.98], [3.92, 9.39, 28.18], [2.1, 8.28, 27.55], [0.07, 13.87, 38.03], [1.97, 12.76, 37.41], [0.15, 11.64, 36.63], [1.99, 12.76, 35.12], [0.16, 11.64, 34.34], [-0.02, 13.83, 33.57], [0.13, 11.63, 32.05], [-0.05, 13.82, 31.29], [1.84, 12.7, 30.51], [-0.04, 13.82, 29.01], [1.85, 12.71, 28.24], [0.04, 11.59, 27.63], [-6.96, 7.26, 38.03], [-5.06, 6.15, 37.41], [-1.92, 14.95, 36.63], [-5.04, 6.15, 35.12], [-1.91, 14.95, 34.34], [-7.05, 7.22, 33.57], [-1.93, 14.94, 32.05], [-7.07, 7.21, 31.27], [-5.18, 6.09, 30.5], [-7.07, 7.21, 28.99], [-5.17, 6.08, 28.2], [-2.04, 14.9, 27.62], [-9.02, 10.57, 38.03], [-7.12, 9.45, 37.41], [-3.98, 18.26, 36.63], [-7.11, 9.46, 35.12], [-3.97, 18.26, 34.34], [-9.11, 10.53, 33.57], [-3.99, 18.25, 32.05], [-9.14, 10.51, 31.28], [-7.25, 9.4, 30.49], [-9.14, 10.51, 28.98], [-7.24, 9.4, 28.19], [-4.09, 18.19, 27.59], [0.48, 7.26, 38.03], [2.38, 6.15, 37.41], [0.56, 5.03, 36.63], [2.4, 6.15, 35.12], [0.57, 5.03, 34.34], [0.39, 7.22, 33.57], [0.55, 5.02, 32.05], [0.37, 7.21, 31.28], [2.26, 6.09, 30.51], [0.37, 7.22, 28.99], [2.28, 6.08, 28.24], [0.46, 4.98, 27.65], [-1.58, 10.57, 38.03], [0.32, 9.45, 37.41], [-1.5, 8.34, 36.63], [0.33, 9.46, 35.12], [-1.49, 8.34, 34.34], [-1.67, 10.53, 33.57], [-1.52, 8.33, 32.05], [-1.7, 10.51, 31.27], [0.19, 9.39, 30.47], [-1.7, 10.5, 28.99], [0.19, 9.39, 28.16], [-1.63, 8.28, 27.56], [-3.65, 13.87, 38.03], [-1.75, 12.76, 37.41], [-3.57, 11.64, 36.63], [-1.73, 12.76, 35.12], [-3.56, 11.64, 34.34], [-3.74, 13.83, 33.57], [-3.59, 11.63, 32.05], [-3.77, 13.82, 31.28], [-1.87, 12.7, 30.51], [-3.76, 13.81, 29.0], [-1.85, 12.71, 28.24], [-3.68, 11.59, 27.6], [-5.72, 17.18, 38.03], [-3.82, 16.06, 37.41], [-5.63, 14.95, 36.63], [-3.8, 16.07, 35.12], [-5.63, 14.95, 34.34], [-5.81, 17.14, 33.57], [-5.65, 14.94, 32.05], [-5.83, 17.13, 31.28], [-3.94, 16.01, 30.5], [-5.83, 17.13, 29.0], [-3.93, 16.0, 28.21], [-5.76, 14.89, 27.65], [-1.17, 3.96, 38.03], [0.73, 2.84, 37.41], [-1.09, 1.73, 36.63], [0.75, 2.84, 35.12], [-1.08, 1.73, 34.34], [-1.26, 3.91, 33.57], [-1.11, 1.71, 32.05], [-1.29, 3.9, 31.28], [0.6, 2.78, 30.5], [-1.29, 3.89, 29.01], [0.61, 2.78, 28.21], [-1.21, 1.67, 27.6], [-3.24, 7.26, 38.03], [-1.34, 6.15, 37.41], [-3.16, 5.03, 36.63], [-1.32, 6.15, 35.12], [-3.15, 5.03, 34.34], [-3.33, 7.22, 33.57], [-3.17, 5.03, 32.05], [-3.35, 7.21, 31.27], [-1.46, 6.09, 30.51], [-3.35, 7.21, 28.99], [-1.44, 6.08, 28.22], [-3.26, 4.99, 27.63], [-5.3, 10.57, 38.03], [-3.4, 9.45, 37.41], [-5.22, 8.34, 36.63], [-3.39, 9.46, 35.12], [-5.21, 8.34, 34.34], [-5.39, 10.53, 33.57], [-5.23, 8.33, 32.05], [-5.42, 10.51, 31.28], [-3.53, 9.4, 30.49], [-5.42, 10.51, 28.99], [-3.52, 9.4, 28.19], [-5.34, 8.27, 27.6], [-7.37, 13.87, 38.03], [-5.47, 12.76, 37.41], [-7.29, 11.64, 36.63], [-5.45, 12.76, 35.12], [-7.28, 11.64, 34.34], [-7.46, 13.83, 33.57], [-7.31, 11.63, 32.05], [-7.49, 13.81, 31.28], [-5.59, 12.7, 30.5], [-7.48, 13.8, 29.0], [-5.57, 12.69, 28.21], [-7.41, 11.6, 27.56]], "relaxed_positions_A": [[-2.48, 7.44, 6.8], [-4.96, 4.96, 6.77], [-4.95, 4.97, 10.27], [-2.48, 7.44, 10.29], [-2.48, 7.44, 13.79], [-4.96, 4.96, 13.79], [-4.96, 4.96, 17.29], [-2.48, 7.44, 17.29], [-2.5, 7.45, 20.8], [0.0, 14.87, 20.84], [-0.04, 14.88, 24.4], [-2.48, 7.48, 24.3], [-2.48, 12.4, 6.8], [-4.96, 9.92, 6.77], [-4.95, 9.93, 10.27], [-2.48, 12.4, 10.29], [-2.48, 12.4, 13.79], [-4.96, 9.92, 13.79], [-4.96, 9.92, 17.29], [-2.48, 12.4, 17.29], [-2.49, 12.4, 20.78], [-4.97, 9.93, 20.82], [-5.0, 9.94, 24.41], [-2.52, 12.38, 24.23], [-7.44, 7.44, 6.8], [-4.96, 14.88, 6.77], [-4.95, 14.89, 10.27], [-2.48, 17.36, 10.29], [-7.44, 7.44, 13.79], [-4.96, 14.88, 13.79], [-4.96, 14.88, 17.29], [-7.44, 7.44, 17.29], [-2.48, 17.35, 20.76], [-4.99, 14.88, 20.8], [-4.9, 14.9, 24.3], [-7.44, 7.45, 24.17], [-7.44, 12.4, 6.8], [-9.92, 9.92, 6.77], [-9.91, 9.93, 10.27], [-7.44, 12.4, 10.29], [-7.44, 12.4, 13.79], [0.0, 0.0, 13.79], [-9.92, 9.92, 17.29], [-7.44, 12.4, 17.29], [-7.45, 12.38, 20.8], [4.94, 9.91, 20.84], [-9.9, 9.92, 24.42], [-7.46, 12.43, 24.31], [2.48, 7.44, 6.8], [0.0, 4.96, 6.77], [0.01, 4.97, 10.27], [2.48, 7.44, 10.29], [2.48, 7.44, 13.79], [0.0, 4.96, 13.79], [0.0, 4.96, 17.29], [2.48, 7.44, 17.29], [2.47, 7.46, 20.82], [-0.0, 4.97, 20.8], [-0.08, 4.95, 24.26], [2.42, 7.47, 24.43], [-2.48, 2.48, 6.8], [0.0, 9.92, 6.77], [0.01, 9.93, 10.27], [2.48, 12.4, 10.29], [2.48, 12.4, 13.79], [0.0, 9.92, 13.79], [0.0, 9.92, 17.29], [2.48, 12.4, 17.29], [2.47, 12.39, 20.79], [-0.01, 9.91, 20.81], [-0.03, 9.93, 24.34], [2.49, 12.36, 24.27], [2.15, 10.57, 38.02], [4.05, 9.46, 37.4], [2.23, 8.34, 36.62], [4.07, 9.46, 35.1], [2.24, 8.34, 34.33], [2.06, 10.53, 33.56], [2.2, 8.34, 32.01], [2.01, 10.51, 31.25], [3.91, 9.4, 30.48], [2.01, 10.5, 28.96], [3.91, 9.38, 28.19], [2.1, 8.27, 27.51], [0.09, 13.88, 38.02], [1.99, 12.76, 37.4], [0.17, 11.65, 36.62], [2.0, 12.77, 35.1], [0.17, 11.65, 34.33], [-0.01, 13.84, 33.56], [0.13, 11.63, 32.01], [-0.04, 13.82, 31.27], [1.85, 12.7, 30.52], [-0.05, 13.82, 28.99], [1.84, 12.7, 28.25], [0.03, 11.57, 27.61], [-6.94, 7.27, 38.02], [-5.04, 6.15, 37.4], [-1.9, 14.96, 36.62], [-5.02, 6.15, 35.1], [-1.89, 14.96, 34.33], [-7.03, 7.22, 33.56], [-1.94, 14.94, 32.01], [-7.07, 7.21, 31.27], [-5.18, 6.1, 30.5], [-7.08, 7.21, 28.97], [-5.18, 6.09, 28.22], [-2.05, 14.91, 27.59], [-9.01, 10.57, 38.02], [-7.11, 9.46, 37.4], [-3.97, 18.26, 36.62], [-7.09, 9.46, 35.1], [-3.96, 18.26, 34.33], [-9.1, 10.53, 33.56], [-4.0, 18.25, 32.01], [-9.14, 10.51, 31.27], [-7.25, 9.4, 30.49], [-9.14, 10.5, 28.98], [-7.25, 9.41, 28.2], [-4.1, 18.19, 27.56], [0.5, 7.27, 38.02], [2.4, 6.15, 37.4], [0.58, 5.04, 36.62], [2.42, 6.15, 35.1], [0.59, 5.04, 34.33], [0.41, 7.22, 33.56], [0.54, 5.02, 32.01], [0.37, 7.22, 31.26], [2.27, 6.09, 30.52], [0.37, 7.2, 28.96], [2.27, 6.08, 28.26], [0.45, 4.97, 27.64], [-1.57, 10.57, 38.02], [0.33, 9.46, 37.4], [-1.49, 8.34, 36.62], [0.35, 9.46, 35.1], [-1.48, 8.34, 34.33], [-1.66, 10.53, 33.56], [-1.52, 8.33, 32.01], [-1.7, 10.51, 31.26], [0.19, 9.4, 30.47], [-1.71, 10.5, 28.97], [0.19, 9.37, 28.16], [-1.64, 8.27, 27.52], [-3.63, 13.88, 38.02], [-1.73, 12.76, 37.4], [-3.55, 11.65, 36.62], [-1.72, 12.77, 35.1], [-3.54, 11.65, 34.33], [-3.72, 13.84, 33.56], [-3.59, 11.63, 32.02], [-3.77, 13.82, 31.27], [-1.87, 12.7, 30.52], [-3.77, 13.8, 28.98], [-1.87, 12.7, 28.25], [-3.69, 11.58, 27.57], [-5.7, 17.18, 38.02], [-3.8, 16.07, 37.4], [-5.62, 14.96, 36.62], [-3.78, 16.07, 35.1], [-5.61, 14.96, 34.33], [-5.79, 17.14, 33.56], [-5.66, 14.94, 32.01], [-5.83, 17.13, 31.27], [-3.94, 16.01, 30.51], [-5.83, 17.13, 28.97], [-3.94, 16.0, 28.23], [-5.75, 14.88, 27.63], [-1.15, 3.96, 38.02], [0.75, 2.85, 37.4], [-1.07, 1.73, 36.62], [0.76, 2.85, 35.1], [-1.06, 1.73, 34.33], [-1.25, 3.92, 33.56], [-1.11, 1.71, 32.01], [-1.29, 3.9, 31.27], [0.61, 2.78, 30.51], [-1.29, 3.89, 28.98], [0.6, 2.77, 28.23], [-1.21, 1.65, 27.58], [-3.22, 7.27, 38.02], [-1.32, 6.15, 37.4], [-3.14, 5.04, 36.62], [-1.3, 6.15, 35.1], [-3.13, 5.04, 34.33], [-3.31, 7.22, 33.56], [-3.17, 5.03, 32.01], [-3.35, 7.21, 31.26], [-1.45, 6.1, 30.51], [-3.36, 7.21, 28.96], [-1.45, 6.08, 28.24], [-3.28, 4.99, 27.61], [-5.29, 10.57, 38.02], [-3.39, 9.46, 37.4], [-5.21, 8.34, 36.62], [-3.37, 9.46, 35.1], [-5.2, 8.34, 34.33], [-5.38, 10.53, 33.56], [-5.24, 8.33, 32.01], [-5.42, 10.51, 31.28], [-3.53, 9.4, 30.49], [-5.42, 10.5, 28.99], [-3.53, 9.39, 28.2], [-5.35, 8.27, 27.56], [-7.35, 13.88, 38.02], [-5.45, 12.76, 37.4], [-7.27, 11.65, 36.62], [-5.44, 12.77, 35.1], [-7.26, 11.65, 34.33], [-7.44, 13.84, 33.56], [-7.31, 11.63, 32.02], [-7.49, 13.82, 31.27], [-5.59, 12.69, 30.51], [-7.49, 13.79, 28.97], [-5.59, 12.68, 28.23], [-7.42, 11.59, 27.53]], "largest_force_eV_per_A": 0.048}, "run_times": ["structure search with the learned potential PET-MAD and D3 (216 atoms): 334 s on 16 vCPUs (AMD EPYC).", "r²SCAN+rVV10 potentials and edges of a bulk crystal in our DFT code (2 atoms): 4 s on 16 vCPUs (AMD EPYC).", "HSE06 band edges of a bulk crystal in our DFT code (2 atoms): 7 s on 16 vCPUs (AMD EPYC).", "r²SCAN+rVV10 relaxation of a slab in our DFT code, 3 runs (72 to 216 atoms): 64 to 1,101 s each on 16 vCPUs (AMD EPYC, Intel Xeon).", "r²SCAN+rVV10 single point of a slab in our DFT code (216 atoms): 627 s on 60 vCPUs (AMD EPYC).", "r²SCAN+rVV10 single point of a slab in our DFT code, 2 runs (72 to 144 atoms): 123 to 145 s each on 16 vCPUs (AMD EPYC)."]}